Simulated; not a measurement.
{"film": "amorphous Ga–Zn oxide (Ga:Zn = 5:1)", "defect": "one H in an oxygen vacancy", "series": "Single H atoms in oxygen vacancies in amorphous Ga–Zn oxide (Ga:Zn = 5:1), from site to site", "method": "Plane-wave PAW DFT in our DFT code, at the one k-point (¼, ¼, ¼) and at the film's own fixed lattice. r²SCAN found the structures, with the middle of a smooth cutoff at 330 eV in the searches and then at 540 eV. HSE06, DD-PBE0 and HISS are single points at those structures, at 510 eV. DD-PBE0 has 1/ε∞ = 0.309 of exact exchange, by the film's calculated ε∞, and HISS is a double range-separated hybrid. An even number of electrons was relaxed without spin, and then tested for a lower magnetic state in r²SCAN, but in the hybrids only at saddles with a narrow gap. \"HSE06, relaxed\" is no single point, but has each structure converged again in HSE06. At each charge DFT relaxed starting structures about the site, and for a full shell that stayed there a learned potential proposed more. The lowest form at the site was taken, which needn't be the lowest in the cell. Where hops were searched, it then settled, step by step, into any lower minimum that it reaches with its electrons kept, either over less than 0.2 eV or, if that minimum is no hop away, by a way no higher than its lowest hop. Values are for the settled form unless they say otherwise. Only forms with the H on metal were searched, and a hydroxyl beside trapped electrons may lie lower. Further electrons count as the defect's if a metal within 4.2 Å of the H has a good share of them, so their trap may be a new bond beside it. Some starts at −1 moved metals or an O by 1 to 3 Å to make room for one, and how fast such a form arises is unknown. The learned potential followed up only the first round of those starts, and only where that gave a new or lower form. A hop moves an O or H by over 1.5 Å to another site, or changes what an H is bonded to. It keeps any trapped electrons at every minimum and saddle on its way, and in r²SCAN has a barrier back of at least 0.15 eV. Its barrier is r²SCAN's highest saddle over the start, with no zero-point energy or correction for images. Where it has several, those within 0.1 eV of that one were tested too, and some lower ones, as where its prefactor is large. Its rate adds the waiting time over any of them that lengthens the wait by a quarter or more in some method. An untested one may still be the slowest. A rate is along that one way, and counts no time in any minimum but the start. A hop's end may fall further. A single hop may be undone, so these aren't the activation energies of diffusion. Climbing-image nudged elastic bands (NEBs) ran towards the likeliest neighbouring minima. A saddle was sought at each hump, and any that converged was relaxed down both sides, until saddles, or NEBs with no hump, joined the two ends, or a few rounds had run. The lowest hops found are given, with each sort of end in turn. Rates are from harmonic transition-state theory with quantum modes and no thermal expansion, times Skodje and Truhlar's tunnelling factor for a parabolic barrier. A prefactor is one saddle's rate divided by exp(−barrier/kT), so it includes the zero-point energy, which the barrier leaves out. Every method's rate has r²SCAN's prefactor, in which any other mode within 15 cm⁻¹ of zero counts as 15. The modes are the whole cell's, at the lower cutoff. Structures and charges are r²SCAN's. In, Ga and Zn count as bonded to O within 2.65, 2.35 and 2.5 Å, and to H within 2.45, 2.2 and 2.25. A bond to O is broken or made if it passes that by 0.15 Å on both sides. Coordinates are in Å from the O, the vacant site, the H or the middle of two H.", "film's_making": "The film is modelled by 8 cubic, periodic and stoichiometric cells of 174 atoms, with no surface and no hydrogen of their own. A learned potential cooled each from a melt, at 10 K/ps from 1,900 to 700 K, at no pressure. r²SCAN relaxed the cells to zero pressure, though a cube keeps a shear stress of about 1 GPa, and aged them: it put a vacancy (neutral, and +2) or a proton at each O, or a hydride beside each metal atom, relaxed, undid that and relaxed again, and kept any form that was over 0.04 eV lower with no O–O or metal–metal bond. A wider search can still find lower ones. A sputtered or ALD film isn't made so, and its structure may differ.", "known_errors": "At 34 sites r²SCAN's search was repeated with twice the effort and another seed. Of their 50 lowest barriers, 37 stayed within 0.05 eV. The rest moved by a median of 24%, and three several-fold, mostly as the defect began in another form. At the full cutoff and with opposite finite differences, 12 hops' r²SCAN prefactors moved by 0.08 of a decade (root mean square; 20%), but the harmonic approximation itself wasn't tested. Converged again in cells eight times as large, in r²SCAN at the lower cutoff, 61 barriers moved by 0.10 eV (root mean square; 12% of their mean), and most where the defect rearranges the film widely. Nine more had saddles whose filled level lay over r²SCAN's conduction edge or within 0.3 eV of it, and at least four of those ionised. Even with their electrons kept at the defect, the nine fell by 25% on average (17% in HSE06 at those structures), and two by over 75%. At the same structures, 31 r²SCAN barriers differed in VASP by 0.05 eV (root mean square; 6%). Against the RPA at the same structures, 36 barriers of defects with H were on average 12% lower in r²SCAN, and 7 to 8% in HSE06 and DD-PBE0, while HISS's scattered by 12%. For 24 of bare vacancies, the root mean square difference was 5% in HSE06 and DD-PBE0, 10% in r²SCAN and 14% in HISS.", "lab_check": "We found no measured barrier or rate that is known to be this defect's, so these values are unchecked. Models of films' anneals and transistors' drift that were built on like calculations have missed their tests against measurements.", "cell": {"atoms": "Ga60 Zn12 O102", "side_Å": 12.83, "film's_density_g/cm³": 5.2}, "site": "cell 3, site 92 (Ga3), an O that was chosen at random, apart from its cell's others", "charges": [{"charge": "+1", "start": {"vacant_O_site_in_the_perfect_film": {"its_metals_(and_how_many_O_each_has)": "Ga at 1.82 Å (4 O), Ga at 1.90 Å (4 O), Ga at 2.01 Å (6 O)", "Bader_charge_e": -1.31, "electron's_potential_energy_over_the_mean_at_O_eV": -0.2}, "hydrogen_is": "H on metal", "hydrogen": [{"nearest_O_Å": 2.476, "its_metals": "Ga at 1.55 Å (3 O), Ga at 2.13 Å (4 O)", "Bader_charge_e": -0.39}]}, "search": "36 relaxations at neighbouring places, 26 NEBs and 42 saddles", "hops": [{"hop": "from H on metal to a hydroxyl", "saddles_on_the_way": 1, "H_moves_Å": [2.59], "film's_change": {"furthest_move": "Ga by 0.46 Å"}, "saddle": {"its_unstable_mode_moves_most": "H", "hydrogen": [{"nearest_O_Å": 1.317, "next_O_Å": 2.32, "between_those_O_Å": 2.73, "nearest_O's_metals": "Ga at 1.82 Å (4 O), Ga at 1.89 Å (4 O)", "its_metals": "Ga at 1.79 Å (3 O), Ga at 2.02 Å (4 O)", "Bader_charge_e": 0.12}], "atoms_within_3.5_Å_of_the_moving_H_xyz": "H 0.00 0.00 0.00; O -0.09 0.15 -1.30; Ga -0.94 0.18 1.51; Ga 0.38 1.87 -0.67; O -2.22 -0.65 0.20; Ga -1.85 -0.25 -1.57; O 2.50 -0.04 -1.52; O 2.03 2.22 0.19; O -1.11 2.91 -0.47; O 0.73 -2.80 -1.36; O -1.08 -0.98 3.01; O -2.17 1.44 2.13; Ga 1.99 -1.70 -2.12", "imaginary_wavenumber_cm⁻¹": 1281}, "end": {"hydrogen_is": "a hydroxyl", "hydrogen": [{"nearest_O_Å": 0.971, "next_O_Å": 2.21, "between_those_O_Å": 2.58, "nearest_O's_metals": "Ga at 1.83 Å (4 O), Ga at 2.11 Å (4 O)", "Bader_charge_e": 0.58}], "trapped_electrons": {"of_the_highest_filled_level": "Ga with 3 O has 28% (and gains 0.77 e), Ga with 4 O has 16% (and gains 0.46 e)", "closest_of_those_metals": "Ga–Ga at 2.53 Å, against 3.15 in the perfect film"}}, "end_over_the_start_eV": {"r²SCAN": 0.25, "HSE06": 0.25, "DD-PBE0": 0.32, "HISS": 0.48, "HSE06, relaxed": 0.25}, "barrier_eV": {"r²SCAN": 1.41, "HSE06": 1.46, "DD-PBE0": 1.53, "HISS": 1.69, "HSE06, relaxed": 1.46}, "barrier's_range_across_methods": {"eV": 0.28, "percent_of_their_mean": 18}, "zero-point_change_eV": -0.06, "rates": {"100 °C": {"prefactor_THz": 110.0, "log10_of_the_rate_per_second": {"r²SCAN": -5.0, "HSE06": -5.7, "DD-PBE0": -6.7, "HISS": -8.7, "HSE06, relaxed": -5.7}, "range_in_decades": 3.8, "H's_rate_over_D's": 4.0}, "250 °C": {"prefactor_THz": 35.0, "log10_of_the_rate_per_second": {"r²SCAN": 0.0, "HSE06": -0.5, "DD-PBE0": -1.2, "HISS": -2.7, "HSE06, relaxed": -0.6}, "range_in_decades": 2.7, "H's_rate_over_D's": 2.2}, "400 °C": {"prefactor_THz": 23.0, "log10_of_the_rate_per_second": {"r²SCAN": 2.8, "HSE06": 2.4, "DD-PBE0": 1.9, "HISS": 0.7, "HSE06, relaxed": 2.4}, "range_in_decades": 2.1, "H's_rate_over_D's": 1.9}}}, {"hop": "from H on metal to a hydroxyl", "saddles_on_the_way": 1, "H_moves_Å": [2.3], "film's_change": {"furthest_move": "O by 0.60 Å", "move_over_0.5_Å": "2 O", "bonds_broken": "2 Ga–O", "bonds_made": "1 Ga–O"}, "saddle": {"its_unstable_mode_moves_most": "H", "hydrogen": [{"nearest_O_Å": 1.294, "next_O_Å": 2.98, "between_those_O_Å": 3.2, "nearest_O's_metals": "Ga at 1.90 Å (4 O), Ga at 2.05 Å (4 O), Zn at 2.11 Å (5 O)", "Bader_charge_e": 0.21}], "atoms_within_3.5_Å_of_the_moving_H_xyz": "H 0.00 0.00 0.00; O 0.90 0.65 -0.66; Ga -0.67 0.24 -1.92; Ga -1.70 -1.04 0.45; Zn 2.59 -0.56 -1.01; Ga 1.25 2.52 -0.71; O -2.07 1.41 -1.61; O 0.22 1.86 2.46; O 1.56 -1.39 -2.51; O -3.11 0.03 1.06; O -0.97 -1.25 -2.94; O -0.41 3.28 -0.50; O 0.91 -2.05 2.57", "imaginary_wavenumber_cm⁻¹": 1403}, "end": {"hydrogen_is": "a hydroxyl", "hydrogen": [{"nearest_O_Å": 0.981, "next_O_Å": 2.1, "between_those_O_Å": 3.01, "nearest_O's_metals": "Ga at 1.85 Å (4 O), Zn at 2.06 Å (5 O)", "Bader_charge_e": 0.63}], "trapped_electrons": {"of_the_highest_filled_level": "Ga with 3 O has 27% (and gains 0.74 e), Ga with 4 O has 15% (and gains 0.50 e)", "closest_of_those_metals": "Ga–Ga at 2.58 Å, against 3.15 in the perfect film"}}, "end_over_the_start_eV": {"r²SCAN": 0.32, "HSE06": 0.35, "DD-PBE0": 0.49, "HISS": 0.69, "HSE06, relaxed": 0.35}, "barrier_eV": {"r²SCAN": 1.44, "HSE06": 1.51, "DD-PBE0": 1.64, "HISS": 1.85, "HSE06, relaxed": 1.51}, "barrier's_range_across_methods": {"eV": 0.42, "percent_of_their_mean": 26}, "zero-point_change_eV": -0.12, "rates": {"100 °C": {"prefactor_THz": 2600.0, "log10_of_the_rate_per_second": {"r²SCAN": -4.0, "HSE06": -5.0, "DD-PBE0": -6.7, "HISS": -9.6, "HSE06, relaxed": -5.0}, "range_in_decades": 5.7, "H's_rate_over_D's": 6.2}, "250 °C": {"prefactor_THz": 430.0, "log10_of_the_rate_per_second": {"r²SCAN": 0.8, "HSE06": 0.1, "DD-PBE0": -1.1, "HISS": -3.2, "HSE06, relaxed": 0.1}, "range_in_decades": 4.0, "H's_rate_over_D's": 2.6}, "400 °C": {"prefactor_THz": 230.0, "log10_of_the_rate_per_second": {"r²SCAN": 3.6, "HSE06": 3.0, "DD-PBE0": 2.1, "HISS": 0.5, "HSE06, relaxed": 3.0}, "range_in_decades": 3.1, "H's_rate_over_D's": 2.0}}}, {"hop": "H moves among the metals", "saddles_on_the_way": 1, "H_moves_Å": [2.67], "film's_change": {"furthest_move": "O by 1.53 Å", "move_over_0.5_Å": "3 O and 1 Ga", "bonds_broken": "1 Ga–O", "bonds_made": "3 Ga–O"}, "saddle": {"its_unstable_mode_moves_most": "H", "hydrogen": [{"nearest_O_Å": 2.58, "its_metals": "Ga at 1.99 Å (4 O), Ga at 2.12 Å (4 O)", "Bader_charge_e": -0.48}], "atoms_within_3.5_Å_of_the_moving_H_xyz": "H 0.00 0.00 0.00; Ga 0.07 1.10 1.65; Ga -1.07 -1.34 -1.24; O -2.45 -0.23 -0.79; O -1.51 0.26 2.20; O 1.49 2.11 0.88; O -0.97 -2.63 0.11; Ga -2.84 0.00 0.99; O 1.91 -2.30 0.72; O 0.91 0.01 2.97; Ga 0.32 -2.83 1.47; O -0.24 -1.19 -3.01; Zn -2.50 1.36 -1.90; Ga 0.54 0.41 -3.37; O 2.23 0.64 -2.61", "imaginary_wavenumber_cm⁻¹": 464}, "end": {"hydrogen_is": "H on metal", "hydrogen": [{"nearest_O_Å": 2.509, "its_metals": "Ga at 1.58 Å (4 O)", "Bader_charge_e": -0.42}]}, "end_over_the_start_eV": {"r²SCAN": 1.73, "HSE06": 1.82, "DD-PBE0": 1.86, "HISS": 1.97, "HSE06, relaxed": 1.82}, "barrier_eV": {"r²SCAN": 2.02, "HSE06": 2.12, "DD-PBE0": 2.19, "HISS": 2.38, "HSE06, relaxed": 2.12}, "barrier's_range_across_methods": {"eV": 0.35, "percent_of_their_mean": 16}, "zero-point_change_eV": -0.11, "rates": {"100 °C": {"prefactor_THz": 130.0, "log10_of_the_rate_per_second": {"r²SCAN": -13.2, "HSE06": -14.6, "DD-PBE0": -15.5, "HISS": -18.0, "HSE06, relaxed": -14.6}, "range_in_decades": 4.8, "H's_rate_over_D's": 2.3}, "250 °C": {"prefactor_THz": 59.0, "log10_of_the_rate_per_second": {"r²SCAN": -5.7, "HSE06": -6.7, "DD-PBE0": -7.4, "HISS": -9.1, "HSE06, relaxed": -6.7}, "range_in_decades": 3.4, "H's_rate_over_D's": 1.8}, "400 °C": {"prefactor_THz": 41.0, "log10_of_the_rate_per_second": {"r²SCAN": -1.5, "HSE06": -2.3, "DD-PBE0": -2.8, "HISS": -4.2, "HSE06, relaxed": -2.3}, "range_in_decades": 2.6, "H's_rate_over_D's": 1.6}}}]}], "note_on_the_runs": "A run of rough relaxations has up to four, with the time of all and the steps of the longest.", "run_times": ["rough r²SCAN relaxations of a search, in our DFT code, 9 runs (174 atoms): 497 to 1,840 s each on 4 vCPUs (AMD EPYC, Intel Xeon).", "rough r²SCAN bands, with their saddles and descents, in our DFT code, 16 runs (174 atoms): 249 to 13,666 s each on 4 vCPUs (AMD EPYC, Intel Xeon).", "rough r²SCAN bands, with their saddles and descents, in our DFT code, 6 runs (174 atoms): 923 to 1,992 s each on 8 vCPUs (AMD EPYC 9755).", "rough r²SCAN bands, with their saddles and descents, in our DFT code, 4 runs (174 atoms): 33 to 49 s each on one H100.", "r²SCAN saddle search and single point, in our DFT code, 3 runs (174 atoms): 15 to 18 s each on one H100.", "single points in HSE06, DD-PBE0, HISS, with the search for lower states, in our DFT code, 6 runs (174 atoms): 38 to 47 s each on one H100.", "HSE06 saddle search and single point, in our DFT code, 3 runs (174 atoms): 27 to 32 s each on one H100.", "r²SCAN relaxation and single point, in our DFT code, 3 runs (174 atoms): 12 to 15 s each on one H100.", "HSE06 relaxation and single point, in our DFT code, 3 runs (174 atoms): 20 to 28 s each on one H100.", "the whole cell's rough r²SCAN force constants, by finite differences, in our DFT code, 4 runs (174 atoms): 165 to 185 s each on one H100."]}